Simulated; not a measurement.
{"series": "Local modes of O_i–O_i(-2) across hosts", "what_changes": "the host", "about": "These values are gathered from the members' own records, and the series may have further members that aren't given here. A pair of members is compared in the methods that have both. The methods disagree on it if two put it in opposite orders, each by more than any stated margin, and it's otherwise too close to tell if one is within that margin. Signs are counted likewise. A percentage is null where the mean size is within the margin. Agreement between methods doesn't show that they're right.", "quantities": [{"quantity": "the harmonic wavenumber of the highest local vibrational mode of the defect's light atoms and their neighbours, in cm⁻¹", "methods_and_checks": ["Plane-wave PAW DFT in VASP, by finite displacements, in cells of 64 to 224 sites. Each method relaxes the defect itself, on one fixed lattice. A mode counts as local only outside the host's phonon bands, so a defect with none may still vibrate faster than one whose mode lies in a gap between them. Another method's value is for the mode that is highest in r²SCAN, though it may not be that method's own highest. It's r²SCAN's value times their ratio, which may be from a smaller cell or fewer k-points. A small v is a vacancy. For modes of heavier atoms, r²SCAN passed a check against 45 measured lines in semiconductors, with none in an oxide. It found no mode for one. Its harmonic values of the rest were 2.0% off on average and 9% at worst, and its changes between defects in one host were 8% off, with the right sign in 269 of the 270 that were over 3%. HSE06 was about 2% off, and PBEsol and RPBE 3 to 4% too low."], "members": [{"member": "4H-SiC", "note": "In r²SCAN it lies 21% above the host's phonon bands. The light atom with the largest share is O (64%), which is nearest to C at 1.43 Å and Si at 1.63 Å.", "r²SCAN": 1156.0, "HSE06": 1201.0, "PBEsol": 1135.0, "RPBE": 1117.0}, {"member": "bixbyite In₂O₃", "note": "In r²SCAN it lies 42% above the host's phonon bands. The light atom with the largest share is O (50%), which is nearest to O at 1.50 Å and In at 2.10 Å.", "r²SCAN": 894.0, "HSE06": 986.0, "PBEsol": 884.0, "RPBE": 854.0}, {"member": "bixbyite Y₂O₃", "note": "In r²SCAN it lies 45% above the host's phonon bands. The light atom with the largest share is O (46%), which is nearest to O at 1.48 Å and Y at 2.21 Å.", "r²SCAN": 900.0, "HSE06": 983.0, "PBEsol": 891.0, "RPBE": 863.0}, {"member": "crystalline InGaZnO₄, with Ga and Zn ordered in rows", "note": "In r²SCAN it lies 27% above the host's phonon bands. The light atom with the largest share is O (51%), which is nearest to O at 1.50 Å and Ga at 1.91 Å. Its form may be metastable in r²SCAN. It's sensitive to the cell's size.", "r²SCAN": 885.0, "PBEsol": 887.0, "RPBE": 855.0}, {"member": "hexagonal La₂O₃", "note": "In r²SCAN it lies 68% above the host's phonon bands. The light atom with the largest share is O (49%), which is nearest to O at 1.46 Å and La at 2.46 Å.", "r²SCAN": 925.0, "HSE06": 1013.0, "PBEsol": 893.0, "RPBE": 875.0}, {"member": "monoclinic HfO₂", "note": "In r²SCAN it lies 16% above the host's phonon bands. The light atom with the largest share is O (50%), which is nearest to O at 1.44 Å and Hf at 2.06 Å.", "r²SCAN": 949.0, "HSE06": 1049.0, "PBEsol": 924.0, "RPBE": 911.0}, {"member": "monoclinic ZrO₂", "note": "In r²SCAN it lies 16% above the host's phonon bands. The light atom with the largest share is O (50%), which is nearest to O at 1.44 Å and Zr at 2.09 Å.", "r²SCAN": 938.0, "HSE06": 1034.0, "PBEsol": 914.0, "RPBE": 897.0}, {"member": "α-quartz SiO₂", "note": "In r²SCAN it lies in the gap between the host's phonon bands, from 861 to 1062 cm⁻¹. The light atom with the largest share is O (48%), which is nearest to O at 1.47 Å and Si at 1.77 Å. The defect's other atoms may have a mode that lies higher, and above the bands.", "r²SCAN": 927.0, "HSE06": 1014.0, "PBEsol": 917.0, "RPBE": 884.0}, {"member": "β-Ga₂O₃", "note": "In r²SCAN it lies 27% above the host's phonon bands. The light atom with the largest share is O (49%), which is nearest to O at 1.42 Å and Ga at 1.87 Å.", "r²SCAN": 1028.0, "HSE06": 1124.0, "PBEsol": 1003.0, "RPBE": 983.0}, {"member": "β-Si₃N₄", "note": "In r²SCAN it lies 4% above the host's phonon bands, but so near them that the longest longitudinal optical waves, which the cell lacks, may reach it. The light atom with the largest share is N (54%), which is nearest to N at 1.45 Å and Si at 1.66 Å. The defect has another mode, which lies higher and above the bands, but has no value here.", "r²SCAN": 1161.0, "HSE06": 1212.0, "PBEsol": 1161.0, "RPBE": 1143.0}], "agreement": {"margin": 10.0, "all methods": {"on_each_member's_sign": {"agree": 10, "disagree": 0}, "on_each_pair's_order": {"agree": 34, "disagree": 0, "too_close_to_tell": 11}}, "PBEsol against r²SCAN": {"on_each_member's_sign": {"agree": 10, "disagree": 0}, "on_each_pair's_order": {"agree": 34, "disagree": 0, "too_close_to_tell": 11}, "mean_difference": -15.4, "mean_absolute_difference_as_percent_of_the_mean_size": 1.6, "mean_absolute_difference_in_changes_between_members_as_percent_of_their_mean_size": 12.2}, "RPBE against r²SCAN": {"on_each_member's_sign": {"agree": 10, "disagree": 0}, "on_each_pair's_order": {"agree": 40, "disagree": 0, "too_close_to_tell": 5}, "mean_difference": -38.1, "mean_absolute_difference_as_percent_of_the_mean_size": 3.9, "mean_absolute_difference_in_changes_between_members_as_percent_of_their_mean_size": 8.6}, "HSE06 against r²SCAN": {"on_each_member's_sign": {"agree": 9, "disagree": 0}, "on_each_pair's_order": {"agree": 33, "disagree": 0, "too_close_to_tell": 3}, "mean_difference": 82.0, "mean_absolute_difference_as_percent_of_the_mean_size": 8.3, "mean_absolute_difference_in_changes_between_members_as_percent_of_their_mean_size": 18.7}}}]}